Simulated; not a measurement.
{"formula": "LaIr2P", "space_group": "Cmcm", "property": "orbital make-up of the electronic states", "method": {"name": "r²SCAN, with Löwdin's projections of the states", "program": "our DFT code", "known_error": "In our tests on 61 crystals, our DFT code and VASP agreed within 0.05 eV on a centre and 1 point on a share nine times in ten, but another choice of orbitals often changes a share by 10 to 60% of itself, and typically moves a centre by 0.1 eV, or by 0.3 for an early metal's d and 0.7 for a metal's p."}, "notes": ["Our DFT code projects the states on free atoms' orbitals, made orthogonal by Löwdin's method, and our own script averages over energy, so counts and shares are approximate.", "A shell's centre is the mean energy of the middle 80% of its filled states, over all its element's atoms, and its marks are the means around their 10% and 90% points. Its count includes its share of the bonds, so a formally empty shell has one too.", "Energies are from the Fermi level, and states are counted down to −12 eV, or −17 for La 5d and P 3p. A shell may have gaps between its marks, so its centre is a mean and needn't be a level. Weight in a distant band can pull a mark far out, and the centre too.", "Densities of states are of both spins, and are converged to about 5%, except beside narrow peaks and in dips. Those at the Fermi level are averaged over about 0.1 eV, so beside a steep edge they take in its tail.", "The rest of the states lies in shells that aren't named, such as most elements' outer s, or in no orbital, as between the atoms. Most metals' empty p shells aren't projected on, so their neighbours' counts and shares take in part of that weight.", "The d shell of La is wide enough to take in part of the neighbours' states, so its weight in the filled states and at the Fermi level can be too high.", "The f shell of La is empty in the free atom, so its count is mixed in from other states, and its weight in the filled states and at the Fermi level depends much on the projection.", "These states are calculated without spin–orbit coupling, which would split Ir 5d."], "structure": {"cell": {"a": 4.084, "b": 17.987, "c": 4.011}, "sites": [["La", "4c", 0, 0.1006, 0.25], ["Ir", "4c", 0, 0.4526, 0.25], ["Ir", "4c", 0, 0.7508, 0.25], ["P", "4c", 0, 0.3239, 0.25]], "relaxed_in": "r²SCAN", "starting_structure": "a guess, made by putting other elements into another crystal's structure, and relaxing or resizing it with learned potentials"}, "values": {"filled_shells": {"La 5d": {"electrons_per_atom": 2.2, "centre_eV": -3.41, "lower_mark_eV": -8.0, "upper_mark_eV": -0.9}, "La 4f": {"electrons_per_atom": 0.2, "centre_eV": -2.35, "lower_mark_eV": -4.9, "upper_mark_eV": -0.6}, "Ir 5d": {"electrons_per_atom": 7.9, "centre_eV": -3.45, "lower_mark_eV": -6.1, "upper_mark_eV": -1.5}, "P 3p": {"electrons_per_atom": 3.4, "centre_eV": -5.86, "lower_mark_eV": -7.7, "upper_mark_eV": -2.1}}, "states_at_the_fermi_level_per_eV_per_atom": 0.32, "mean_states_per_eV_per_atom_in_ranges_from_the_fermi_level": {"−1.5 to 0 eV": 0.42, "−0.3 to 0 eV": 0.31, "0 to 0.3 eV": 0.42, "0 to 1.5 eV": 0.73}, "shares_at_the_fermi_level_percent": {"Ir 5d": 43, "La 5d": 26, "P 3p": 12, "La 4f": 4, "the rest": 14}, "states_at_the_fermi_level_per_eV_per_atom_of_its_element": {"La 5d": 0.34, "La 4f": 0.056, "Ir 5d": 0.27, "P 3p": 0.16}}, "ground_state": {"method": "r²SCAN", "program": "our DFT code", "energy_above_hull_meV_per_atom": 28, "magnetic_order": "none"}, "notes_on_the_results": {"notes": ["Within 1.5 eV of the Fermi level the density of states, per eV and atom and averaged over about 0.1 eV, is highest (1.16) at +0.75 eV. It stays above half of that from +0.33 to +1.43 eV. Within 1.5 eV of the Fermi level it is lowest (0.19) at −0.65 eV.", "The remaining notes are on the crystal's structure and ground state.", "The crystal lies 28 meV per atom above another structure of this formula, one from our own calculations in space group P6_222."]}, "run_times": {"this_property": ["Our DFT code, r²SCAN single point with density of states (8 atoms, 9×9×9 k-mesh, 4,624-point k-mesh for the density of states): 38 s on 16 vCPUs (AMD EPYC)."]}}